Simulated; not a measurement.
{"formula": "AgMg4(AsO4)3", "space_group": "I-42d", "property": "Bader charges", "method": {"name": "r²SCAN, with Bader's analysis of the density", "program": "our DFT code", "known_error": "In our tests on over 100 crystals, our DFT code's and VASP's mean charges of an element differed by 0.01 e in the median, and by about 0.3 e at most, in perchlorates, where our DFT code's match a calculation with all the electrons."}, "notes": ["A Bader charge is not an oxidation state: in a salt it's usually smaller, and in an alloy it also counts how the atoms share the space.", "Our own script averages the atoms' charges, and gives any maximum of the density on a bond between two like atoms of a non-metal or metalloid to those atoms.", "The remaining notes are on the crystal's structure and ground state.", "r²SCAN puts Cu's and Ag's filled d levels too high, so such a compound's gap is typically 0.8 to 1.5 eV too narrow, and can close."], "values": {"mean_charges_e": {"Ag": 0.66, "Mg": 1.78, "As": 2.83, "O": -1.36}, "mean_basin_volumes_Å3": {"Ag": 16.8, "Mg": 4.8, "As": 7.5, "O": 14.0}}, "structure": {"cell": {"a": 6.813, "c": 19.459}, "sites": [["Ag", "4a", 0, 0, 0], ["Mg", "8c", 0, 0, 0.2704], ["Mg", "8d", 0.2583, 0.25, 0.125], ["As", "4b", 0, 0, 0.5], ["As", "8d", 0.841, 0.25, 0.125], ["O", "16e", 0.0055, 0.1977, 0.1887], ["O", "16e", 0.0479, 0.2162, 0.3503], ["O", "16e", 0.0617, 0.2064, 0.5432]], "relaxed_in": "r²SCAN", "starting_structure": "a guess, made by putting other elements into another crystal's structure, and relaxing or resizing it with learned potentials"}, "ground_state": {"method": "r²SCAN", "program": "our DFT code", "energy_above_hull_meV_per_atom": 0, "magnetic_order": "none"}, "run_times": {"this_property": ["Our DFT code, r²SCAN single point with Bader charges (40 atoms, 100 k-points): 34 s on 16 vCPUs (Intel Xeon)."]}}